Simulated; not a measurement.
{"series": "Local modes of Be_Ga–Fe_Ga in β-Ga₂O₃, by charge", "what_changes": "the charge", "about": "These values are gathered from the members' own records, and the series may have further members that aren't given here. A pair of members is compared in the methods that have both. The methods disagree on it if two put it in opposite orders, each by more than any stated margin, and it's otherwise too close to tell if one is within that margin. Signs are counted likewise. A percentage is null where the mean size is within the margin. Agreement between methods doesn't show that they're right.", "quantities": [{"quantity": "the harmonic wavenumber of the highest local vibrational mode of the defect's light atoms and their neighbours, in cm⁻¹", "methods_and_checks": ["Plane-wave PAW DFT in VASP, by finite displacements, in cells of 64 to 224 sites. Each method relaxes the defect itself, on one fixed lattice. A mode counts as local only outside the host's phonon bands, so a defect with none may still vibrate faster than one whose mode lies in a gap between them. Another method's value is for the mode that is highest in r²SCAN, though it may not be that method's own highest. It's r²SCAN's value times their ratio, which may be from a smaller cell or fewer k-points. A small v is a vacancy. For modes of heavier atoms, r²SCAN passed a check against 45 measured lines in semiconductors, with none in an oxide. It found no mode for one. Its harmonic values of the rest were 2.0% off on average and 9% at worst, and its changes between defects in one host were 8% off, with the right sign in 269 of the 270 that were over 3%. HSE06 was about 2% off, and PBEsol and RPBE 3 to 4% too low."], "members": [{"member": "0", "note": "In r²SCAN it lies 11% above the host's phonon bands. The light atom with the largest share is Be (69%), which is nearest to O at 1.58 Å and O at 1.58 Å.", "r²SCAN": 898.0, "HSE06": 918.0, "PBEsol": 891.0, "RPBE": 871.0}, {"member": "+1", "note": "In r²SCAN it lies 13% above the host's phonon bands. The light atom with the largest share is Be (69%), which is nearest to O at 1.57 Å and O at 1.57 Å.", "r²SCAN": 913.0, "HSE06": 932.0, "PBEsol": 906.0, "RPBE": 917.0}], "agreement": {"margin": 10.0, "all methods": {"on_each_member's_sign": {"agree": 2, "disagree": 0}, "on_each_pair's_order": {"agree": 1, "disagree": 0}}, "HSE06 against r²SCAN": {"on_each_member's_sign": {"agree": 2, "disagree": 0}, "on_each_pair's_order": {"agree": 1, "disagree": 0}, "mean_difference": 19.5, "mean_absolute_difference_as_percent_of_the_mean_size": 2.2, "mean_absolute_difference_in_changes_between_members_as_percent_of_their_mean_size": 6.7}, "PBEsol against r²SCAN": {"on_each_member's_sign": {"agree": 2, "disagree": 0}, "on_each_pair's_order": {"agree": 1, "disagree": 0}, "mean_difference": -7.0, "mean_absolute_difference_as_percent_of_the_mean_size": 0.8, "mean_absolute_difference_in_changes_between_members_as_percent_of_their_mean_size": 0.0}, "RPBE against r²SCAN": {"on_each_member's_sign": {"agree": 2, "disagree": 0}, "on_each_pair's_order": {"agree": 1, "disagree": 0}, "mean_difference": -11.5, "mean_absolute_difference_as_percent_of_the_mean_size": 1.7, "mean_absolute_difference_in_changes_between_members_as_percent_of_their_mean_size": 206.7}}}]}